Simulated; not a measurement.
{"formula": "CaPTe3", "space_group": "P2_1/c", "property": "band gap", "method": {"name": "HSE06, without phonons or spin–orbit coupling, but for the values that name the coupling", "program": "dft", "known_error": "In our tests on 150 semiconductors to which it gave 1 to 4 eV, HSE06 missed the measured gap by 0.3 eV on average, and was up to about 1 eV too narrow in ionic ones."}, "notes": ["HSE06's band edges were sought on its k-mesh, at points where the ground state's bands lie at or near their edges, and where its own levels pointed to a narrower gap. So a place that symmetry doesn't fix is usually taken from those bands, and is only rough.", "The change that spin–orbit coupling makes to the gap is from HSE06 made self-consistent with it.", "Coordinates of k are in the reciprocal axes of the conventional cell."], "structure": {"cell": {"a": 7.448, "b": 7.939, "c": 12.485, "beta": 123.72}, "sites": [["Ca", "4e", 0.2136, 0.1081, 0.2524], ["P", "4e", 0.1188, 0.6019, 0.0589], ["Te", "4e", 0.1133, 0.1837, 0.9405], ["Te", "4e", 0.2702, 0.7148, 0.9415], ["Te", "4e", 0.3942, 0.0213, 0.7688]], "relaxed_in": "r²SCAN+rVV10", "starting_structure": "a guess, made by putting other elements into another crystal's structure, and relaxing or resizing it with learned potentials"}, "values": {"band_gap_eV": 1.77, "gap_type": "indirect", "valence_top_at": "near k = (0.17, 0, 0.17)", "conduction_bottom_at": "near k = (0.4, 0.33, −0.8)", "least_direct_gap_eV": 1.93, "least_direct_gap_at": "near k = (0.31, 0.28, −0.71)", "band_gap_with_spin_orbit_eV": 1.75, "least_direct_gap_with_spin_orbit_eV": 1.92}, "ground_state": {"method": "r²SCAN+rVV10", "program": "dft", "energy_above_hull_meV_per_atom": 67, "band_gap_eV": 1.36, "band_gap_with_spin_orbit_eV": 1.34, "magnetic_order": "none"}, "run_times": {"this_property": ["HSE06 single point with band energies (20 atoms, 30 k-points, bands at 10 k-points): 77 s on 32 vCPUs (Intel Xeon).", "HSE06 single point with band energies (20 atoms, 8 k-points, bands at 3 k-points): 23 s on 16 vCPUs (AMD EPYC).", "HSE06+SOC single point with band energies (20 atoms, 8 k-points, bands at 3 k-points): 5.1 min on 32 vCPUs (Intel Xeon).", "Together these used 3.5 vCPU-hours."]}}